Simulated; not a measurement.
{"series": "Pairs of a vacancy of P with a defect on a site of Ga in zinc-blende GaP, at the charge 0", "what_changes": "the partner", "about": "These values are gathered from the members' own records, and the series may have further members that aren't given here. A pair of members is compared in the methods that have both. The methods disagree on it if two put it in opposite orders, each by more than any stated margin, and it's otherwise too close to tell if one is within that margin. Signs are counted likewise. A percentage is null where the mean size is within the margin. Agreement between methods doesn't show that they're right.", "quantities": [{"quantity": "the relaxation volume, in Å³", "methods_and_checks": ["Plane-wave PAW DFT, from supercells' stresses, with each method on its own lattice. Against measurements, and as a share of their mean size, HSE06 missed the volumes of 12 dopants in Si, Ge, GaAs and diamond by 20% on average, the pressure shifts of 16 levels in Si, Ge, GaAs and InP by 19%, and the traceless dipoles of 6 defects in Si and diamond by 26%, with every clear sign right. Most of those levels' shifts are largely the band's own. No other host was checked, and so no oxide or nitride."], "members": [{"member": "Cd on a site of Ga", "HSE06": -8.9, "DD-r²SCAN": -9.6, "r²SCAN": -10.3}, {"member": "Mg on a site of Ga", "HSE06": -6.4, "DD-r²SCAN": -6.4, "r²SCAN": -7.1}, {"member": "Si on a site of Ga", "HSE06": -14.9, "DD-r²SCAN": -14.4, "r²SCAN": -14.5}, {"member": "Zn on a site of Ga", "HSE06": -8.1, "DD-r²SCAN": -8.5, "r²SCAN": -8.8}, {"member": "a vacancy of Ga", "HSE06": 1.3, "DD-r²SCAN": 1.2, "r²SCAN": 0.8}], "agreement": {"margin": 0.7, "all methods": {"on_each_member's_sign": {"agree": 5, "disagree": 0}, "on_each_pair's_order": {"agree": 10, "disagree": 0}}, "DD-r²SCAN against HSE06": {"on_each_member's_sign": {"agree": 5, "disagree": 0}, "on_each_pair's_order": {"agree": 10, "disagree": 0}, "mean_difference": -0.14, "mean_absolute_difference_as_percent_of_the_mean_size": 4.3, "mean_absolute_difference_in_changes_between_members_as_percent_of_their_mean_size": 8.0}, "r²SCAN against HSE06": {"on_each_member's_sign": {"agree": 5, "disagree": 0}, "on_each_pair's_order": {"agree": 10, "disagree": 0}, "mean_difference": -0.58, "mean_absolute_difference_as_percent_of_the_mean_size": 9.3, "mean_absolute_difference_in_changes_between_members_as_percent_of_their_mean_size": 10.9}}}]}